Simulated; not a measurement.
{"property": "segregation of a dopant, solute or vacancy to a planar fault", "host": "Pt", "host_structure": "fcc", "fault": "top of the slip by 1/6[1 1 -2] on (1 1 1)", "guest": "Sb on a site of Pt", "series": ["Guests on sites of Pt at the top of the slip by 1/6[1 1 -2] on (1 1 1) in fcc Pt"], "definition": "A segregation energy is that of the cell with the guest at a site, less that with it at the reference, 10.3 Å from the fault's middle. A negative one means that the fault binds the guest. The crystal has slipped by 0.88 of the vector, where its energy is highest, so a negative one lowers the barrier to slip.", "method": "r²SCAN, with plane waves and PAW, in a fixed periodic cell of 120 sites, in which the faults lie 23 Å apart and the guest 9.7 Å from its images. The learned potential PET-MAD, which knows no charge, relaxed 15 starts, with the guest or its neighbours pushed off each site. r²SCAN relaxed every atom, from each ideal site, keeping each start's symmetry, with each atomic plane's centre held sideways. The plane waves faded out smoothly about a cutoff of 570 eV, with Gaussian smearing of 0.2 eV, and energies are taken to zero width. It was relaxed on 4×4×1 k-points, and its energy is on 7×7×2. The DFT code's search for lower electronic states ran on each final structure, on the coarser mesh, and included magnetic ones. PBEsol and RPBE repeated the main sites as single points on r²SCAN's structures, at 330 and 330 eV. The structures were scaled by 0.994 for PBEsol and 1.013 for RPBE, which brings the pure host to that functional's own volume. There is no spin–orbit coupling, and no vibration or temperature. Neighbours are listed out to 3.40 Å, or to 1.22 times the nearest one's distance if that is more.", "known_errors": "These segregation energies haven't been checked against measurements. Wider or longer cells, or denser k-meshes, moved the energies of ten substitutional solutes in nonmagnetic elemental metals by 0.005 eV (5%) on average, and at most by 0.02. Larger cells weren't tried in compounds. A search with three times the starts and no symmetry changed one of 13 cases drawn at random, none of them an interstitial, by over 0.01 eV. That was Ni in TiN, by 0.06, which can leave its site in several directions. A metal's expansion is an estimate, corrected by the finer mesh's stress and a guessed stiffness, and can differ by 0.05 Å from its relaxed structure's.", "segregation_energy_on_the_site_nearest_the_fault's_middle_eV": {"r2SCAN": -0.2, "PBEsol": -0.214, "RPBE": -0.197}, "agreement": "The methods agree on the sign. They span 0.017, or 8% of their mean size.", "sites": [{"height_ang": -1.17, "segregation_energy_eV": {"r2SCAN": -0.2, "PBEsol": -0.214, "RPBE": -0.197}, "r2SCAN": {"without_the_guest": {"neighbours_ang": "8 Pt at 2.787, 3 Pt at 2.806, 1 Pt at 2.950", "bader_charge_e": -0.01}, "neighbours_ang": "2 Pt at 2.775, 2 Pt at 2.788, 2 Pt at 2.803, 1 Pt at 2.813, 1 Pt at 2.819, 2 Pt at 2.834, 1 Pt at 2.841, 1 Pt at 2.963", "move_off_the_site_ang": 0.04, "bader_charge_e": 1.1, "segregation_on_the_coarser_mesh_eV": -0.183}}, {"height_ang": -3.47, "segregation_energy_eV": {"r2SCAN": -0.098, "PBEsol": -0.104, "RPBE": -0.096}, "r2SCAN": {"without_the_guest": {"neighbours_ang": "3 Pt at 2.782, 6 Pt at 2.787, 3 Pt at 2.806", "bader_charge_e": 0.01}, "neighbours_ang": "3 Pt at 2.789, 1 Pt at 2.792, 5 Pt at 2.799, 2 Pt at 2.835, 1 Pt at 2.839", "move_off_the_site_ang": 0.06, "bader_charge_e": 1.13, "segregation_on_the_coarser_mesh_eV": -0.082}}, {"height_ang": -5.74, "segregation_energy_eV": {"r2SCAN": 0.005}, "r2SCAN": {"without_the_guest": {"neighbours_ang": "6 Pt at 2.784, 6 Pt at 2.787", "bader_charge_e": 0.0}, "neighbours_ang": "3 Pt at 2.789, 6 Pt at 2.795, 3 Pt at 2.803", "move_off_the_site_ang": 0.01, "bader_charge_e": 1.15, "segregation_on_the_coarser_mesh_eV": 0.005}}, {"height_ang": -8.01, "segregation_energy_eV": {"r2SCAN": 0.011}, "r2SCAN": {"without_the_guest": {"neighbours_ang": "12 Pt at 2.786", "bader_charge_e": 0.0}, "neighbours_ang": "7 Pt at 2.795, 5 Pt at 2.800", "move_off_the_site_ang": 0.01, "bader_charge_e": 1.14, "segregation_on_the_coarser_mesh_eV": 0.005}}, {"height_ang": -10.29, "role": "the reference", "stands_at_eV": 0.0, "r2SCAN": {"without_the_guest": {"neighbours_ang": "12 Pt at 2.787", "bader_charge_e": 0.0}, "neighbours_ang": "7 Pt at 2.796, 5 Pt at 2.802", "move_off_the_site_ang": 0.0, "bader_charge_e": 1.13}}], "change_in_the_fault's_energy_for_each_percent_of_those_sites_mJ_per_m2": {"about": "It's an estimate for dilute guests spread at random, with no segregation. One part sums the energies on the 6 atomic planes of Pt nearest the fault, and is uncertain by about 1.6, from the reference alone. The other is from the fault's own stress, as each per cent changes the lattice by +0.094%, taken as alike along all axes.", "r2SCAN": -9.9, "its_parts": {"from_the_sites": -14.0, "from_the_lattice": 4.1}}, "relaxation_volume_at_the_reference_from_the_cell's_pressure_r2SCAN_ang3": 4.4, "clean_fault_r2SCAN": {"energy_mJ_per_m2": 338, "expansion_along_the_normal_ang": 0.09, "volume_for_each_site_ang3": 15.37}, "perfect_crystal_r2SCAN": {"space_group": "Fm-3m (225)", "unstrained_cell_to_which_the_indices_refer": {"a_ang": 3.942, "b_ang": 3.942, "c_ang": 3.942, "alpha": 90.0, "beta": 90.0, "gamma": 90.0}, "bulk_modulus_at_fixed_shape_and_sites_GPa": 271}, "structures_r2SCAN": {"about": "The atoms are those nearest the guest, in Å from it, with z along the fault's normal.", "cell_ang": [[8.361, -4.827, 0.0], [0.0, 9.655, 0.0], [-0.167, 1.513, 22.847]], "at_a_height_of_-1.17_ang": ["Sb 0.000 0.000 0.000", "Pt 1.260 -0.903 2.301", "Pt -0.149 1.540 2.304", "Pt -1.382 -2.422 -0.036", "Pt -2.789 0.009 -0.035", "Pt -1.394 2.430 -0.036", "Pt 1.410 -2.425 -0.040", "Pt 1.420 2.428 -0.036", "Pt 2.818 0.012 -0.039", "Pt -1.385 -0.802 -2.337", "Pt 0.015 1.617 -2.330", "Pt 1.411 -0.801 -2.332", "Pt -1.583 -0.918 2.330", "Pt 2.632 1.518 2.307", "Pt -2.782 1.619 -2.346", "Pt 0.013 -3.224 -2.346", "Pt 2.810 1.620 -2.344", "Pt -2.933 1.511 2.307", "Pt -0.155 -3.300 2.307", "Pt -0.152 -0.091 4.606", "Pt 1.240 3.953 2.307", "Pt 4.043 -0.906 2.306", "Pt -4.157 -2.404 -0.045", "Pt -1.543 3.940 2.309", "Pt 2.644 -3.311 2.307", "Pt -4.174 2.424 -0.045", "Pt 0.015 -4.831 -0.043", "Pt -2.771 -3.213 -2.350", "Pt -1.382 4.025 -2.349", "Pt 2.797 -3.213 -2.350"], "at_the_reference": ["Sb 0.000 0.000 0.000", "Pt 1.397 2.420 0.003", "Pt 2.795 -0.001 0.001", "Pt -1.398 2.420 0.003", "Pt -2.796 -0.002 0.002", "Pt 1.398 -2.423 0.002", "Pt -1.398 -2.423 0.002", "Pt 0.000 1.614 -2.287", "Pt 1.398 0.806 2.290", "Pt 1.400 -0.809 -2.287", "Pt -1.400 -0.809 -2.287", "Pt -1.399 0.806 2.290", "Pt -0.001 -1.617 2.289", "Pt 2.797 1.615 -2.285", "Pt -2.798 1.615 -2.285", "Pt 0.000 -3.232 -2.285", "Pt 2.798 -1.616 2.288", "Pt 0.000 3.230 2.289", "Pt -2.798 -1.617 2.288", "Pt 4.179 2.413 0.002", "Pt 0.000 4.827 0.003", "Pt -4.180 2.413 0.002", "Pt 2.782 3.219 2.285", "Pt 4.179 -0.802 -2.283", "Pt -1.397 4.019 -2.283", "Pt 2.783 -3.220 -2.282", "Pt -2.784 -3.220 -2.283", "Pt -4.179 0.801 2.285", "Pt -2.783 3.219 2.286", "Pt 1.397 -4.021 2.286"]}, "run_times": ["r²SCAN relaxation of the perfect crystal, in the DFT code (1 atoms): 16 s on 8 vCPUs (AMD EPYC).", "r²SCAN single points of the perfect crystal, in the DFT code (10 atoms): 279 s on 8 vCPUs (AMD EPYC).", "r²SCAN relaxations and single points along a slip, in the DFT code, 2 runs (10 atoms): 552 to 7,448 s each on 16 vCPUs (Intel Xeon, Intel Xeon 6975P-C).", "a search of a guest's sites and forms on the learned potential PET-MAD (120 atoms): 87 s on 16 vCPUs (AMD EPYC).", "r²SCAN runs of the wide cell without a guest, in the DFT code, 2 runs (120 atoms): 319 to 2,115 s each on 16 vCPUs (AMD EPYC 9755, Intel Xeon 6975P-C).", "r²SCAN relaxation and single point of a guest at one site, in the DFT code, 5 runs (120 atoms): 87 to 136 s each on one H100.", "PBEsol search for the perfect crystal's volume, in the DFT code (1 atoms): 5 s on 8 vCPUs (AMD EPYC).", "PBEsol single points on r²SCAN's structures, in the DFT code, 3 runs (120 atoms): 1,671 to 1,757 s each on 16 vCPUs (Intel Xeon).", "RPBE search for the perfect crystal's volume, in the DFT code (1 atoms): 5 s on 8 vCPUs (AMD EPYC).", "RPBE single points on r²SCAN's structures, in the DFT code, 3 runs (120 atoms): 738 to 1,781 s each on 16 vCPUs (AMD EPYC, Intel Xeon)."]}